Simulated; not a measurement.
{"formula": "Ba2TaSe2S2", "space_group": "I4/mmm", "property": "plasma frequency and Fermi velocity", "method": {"name": "r²SCAN+rVV10", "program": "The DFT code and BoltzTraP2 26.3.1", "known_error": "In our tests on 28 metals, its plasma frequencies missed the measured ones by 13% in the median and were mostly too high, most of all in the magnets Fe and FeSn, at 1.7 and 2.6 times the measured."}, "notes": ["BoltzTraP2 interpolated the bands from 945 irreducible k-points. The sums over the Fermi surface are at 300 K, without spin–orbit coupling. The plasma frequency is Drude's, unscreened. All electrons are taken to have one mean free path λ, which isn't calculated. Correlations that make electrons heavier are left out.", "These are the figures of the magnetic order that is given, and can change much with that order.", "The remaining notes are on the crystal's structure and ground state.", "r²SCAN+rVV10 can give a metal moments that are too large, or that the real one lacks, and can choose the wrong order."], "caution": "Some of these results are doubtful; see the notes after them.", "structure": {"cell": {"a": 4.805, "c": 16.368}, "sites": [["Ba", "4e", 0, 0, 0.3607], ["Ta", "2a", 0, 0, 0], ["Se", "4e", 0, 0, 0.1635], ["S", "4c", 0, 0.5, 0]], "relaxed_in": "r²SCAN+rVV10", "starting_structure": "a guess, made by putting other elements into another crystal's structure, and relaxing or resizing it with learned potentials"}, "values": {"plasma_frequency_eV": 2.57, "rms_fermi_velocity_1e5_m_per_s": 5.34, "resistivity_times_mean_free_path_1e-16_ohm_m2": 43.2, "lowest_plasma_frequency_eV": 0.17, "highest_plasma_frequency_eV": 3.14, "resistivity_times_mean_free_path_along_best_axis_1e-16_ohm_m2": 28.8, "resistivity_times_mean_free_path_along_worst_axis_1e-16_ohm_m2": null}, "ground_state": {"method": "r²SCAN+rVV10", "program": "dft", "energy_above_hull_meV_per_atom": 16, "magnetic_order": "antiferromagnetic"}, "notes_on_the_results": {"notes": ["The plasma frequency is 3.14 eV in the ab plane and 0.17 along c, with a root mean square of 2.57. On their own k-mesh, these sums have 0.24 states per eV and atom at the Fermi level.", "The resistivity times λ is 28.8 × 10⁻¹⁶ Ω m² in the ab plane and 7600 along c, with a harmonic mean of 43.2. A product of over 999 isn't given as a value, since it is only rough, and the k-mesh's noise can make it far too low.", "A plasma frequency under 0.2 eV may be mostly the k-mesh's noise."]}, "run_times": {"this_property": ["r²SCAN+rVV10 single point with band energies, 10 runs (14 atoms, 256 k-points, spin-polarised): from 20 s (bands at 30 k-points) to 68 s (bands at 320 k-points) on 16 vCPUs (AMD EPYC), summing to 7.8 min.", "BoltzTraP2, band interpolation and Boltzmann transport, 5 runs (14 atoms, 12 bands): from 5 s (30 irreducible k-points) to 14 s (945 irreducible k-points) on 4 vCPUs (AMD EPYC), summing to 37 s.", "Together these used 2.1 vCPU-hours."]}}